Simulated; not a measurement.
{"material": "P-3m1 AgScSe₂(10-12) on Pnma SrCaGe(001)", "family": "junctions of semiconductors and insulators", "design": {"substrate": "SrCaGe", "film": "AgScSe2", "fit": 1}, "method": "One abrupt interface between two stoichiometric slabs in vacuum, at 0 K, with the film strained to the substrate. Each crystal was relaxed beforehand in r²SCAN+rVV10 in VASP. The learned potential PET-MAD ranked its faces and endings, and with D3 chose the arrangement, and but for a ferromagnet set the film's thinning and inner displacements and each slab's far face, which DFT holds as they are. r²SCAN+rVV10 in our DFT code (PAW, 480 eV, dipole correction) relaxed up to 6 Å on each side of the interface, and the same atoms of each slab alone, for up to three pairs of endings. The values are those of the pair with the highest work of separation less what its two cuts cost in the potential. Band edges are those of the unstrained bulk crystals in HSE06, plus any spin–orbit shift from r²SCAN in VASP, lined up by the atoms' potentials in each slab's middle, and followed to the interface along any field there.", "check_against_measurements": {"summary": "The valence offsets were compared with published measurements on 103 pairs, whatever face was measured, and the conduction offsets on 40, many of them derived from measured gaps. They were 0.91 and 0.93 eV off (root mean square). Half of the valence offsets were within 0.38 eV, but 19 missed by over 1 eV, and the worst by 3.9 eV. Sorted afterwards, those with a face that is said to be made neutral by a partly filled plane, or with a warning of a field, did no better than predicting no change, and those with a gap of over 6 eV were about 1.2 eV off. The work and the dipole are unchecked. About a fifth of the library was added after this comparison: most of its magnets, ordered alloys and semimetals, every crystal of over 24 atoms, and those with Pr, Nd or a noble gas.", "properties": {"valence offset": {"bar": "missed, with a mean error in a change of 0.92 eV, against a bar of 0.35 and 1.76 for predicting no change", "least_change_taken_as_resolved": "0.95 eV"}, "conduction offset": {"bar": "missed, with a mean error in a change of 0.70 eV, against a bar of 0.35 and 1.42 for predicting no change", "least_change_taken_as_resolved": "0.95 eV"}}}, "warnings": ["Nothing tests whether the two crystals would react, or whether this interface could be grown. Other faces, endings or oxygen contents can give very different values."], "caution": "Some of these results are doubtful; see the notes after them.", "substrate": {"formula": "SrCaGe", "space_group": "Pnma", "lattice_lengths_A": [8.089, 4.923, 9.116], "face": "(001)", "cells_in_the_ending": 1, "outer_planes_before_relaxing": "Sr, CaGe at 0.8 Å, CaGe at 2.5 Å", "hse06_gap_eV": 0.86, "spin_orbit_coupling_included": true, "bare_ionisation_energy_eV": 2.68, "bare_electron_affinity_eV": 1.83}, "film": {"formula": "AgScSe2", "space_group": "P-3m1", "lattice_lengths_A": [3.885, 3.885, 6.591], "face": "(10-12)", "cells_in_the_ending": 1, "outer_planes_before_relaxing": "Se, AgSc at 0.3 Å, Se at 0.6 Å, Se at 2.4 Å", "hse06_gap_eV": 1.35, "spin_orbit_coupling_included": true, "bare_ionisation_energy_eV": 5.6, "bare_electron_affinity_eV": 4.25}, "fit": "2 cells of AgScSe₂(10-12) on 2 of SrCaGe(001), with [1-210] along [100], in 79.6 Å² and 140 atoms; the film is strained by +4.5% and +4.1% in the plane and −4.4% along its normal", "values": {"valence_offset_eV": -1.09, "conduction_offset_eV": -0.59, "work_of_separation_J_per_m2": 1.08, "shortest_distance_across_A": 2.51, "interface_dipole_eV": 1.83, "alignment": "staggered (type II), with the lower conduction edge in AgScSe₂ and the higher valence edge in SrCaGe"}, "standard_errors": {"valence_offset_eV": 0.2, "conduction_offset_eV": 0.2}, "definitions": {"valence_offset_eV": "The film's valence edge less the substrate's.", "conduction_offset_eV": "The film's conduction edge less the substrate's.", "work_of_separation_J_per_m2": "The energy to part the interface into two relaxed slabs, with the film still strained.", "shortest_distance_across_A": "The shortest distance between an atom of the substrate and one of the film.", "interface_dipole_eV": "How far joining raises the film's levels against the substrate's, from where a common vacuum level puts them.", "standard_errors": "Rough allowances for tied endings, a field in a slab or charge in r²SCAN's bands. They aren't statistical, and leave out the method's own error."}, "search": ["the learned potential PET-MAD, with D3's dispersion, relaxed 32 placings, and has a work of separation of 1.21 J/m² for this one", "SrCaGe ends, before relaxing and in one cell of its face, in Sr, CaGe at 0.8 Å, CaGe at 2.5 Å", "AgScSe₂ ends, before relaxing and in one cell of its face, in Se, AgSc at 0.3 Å, Se at 0.6 Å, Se at 2.4 Å"], "other_endings": [], "bonding": "shortest distance across 2.51 Å (Ag–Ge, the film's atom first); contacts within 1.17 times their covalent radii and 0.7 Å of both atoms' shortest: Ag–Ge 1.3 per nm² at 2.51 Å, Sc–Ge 1.3 per nm² at 2.78 Å, Se–Sr 5.0 per nm² at 2.85–3.43 Å, Se–Ca 2.5 per nm² at 3.04–3.22 Å, Sc–Ca 1.3 per nm² at 3.48 Å", "structure": {"cell_A": [[0.0, 8.089, 0.0], [-9.845, 0.0, 0.0], [0.0, 0.0, 57.6]], "symbols": "Sr Ge Ca Ca Ge Sr Sr Ge Ca Ca Ge Sr Sr Ge Ca Ca Ge Sr Sr Ge Ca Ca Ge Sr Sr Ge Ca Ca Ge Sr Sr Ge Ca Ca Ge Sr Sr Ge Ca Ca Ge Sr Sr Ge Ca Ca Ge Sr Sr Ge Ca Ca Ge Sr Sr Ge Ca Ca Ge Sr Se Ag Sc Se Se Ag Sc Se Se Ag Sc Se Se Ag Sc Se Se Ag Sc Se Se Ag Sc Se Se Ag Sc Se Se Ag Sc Se Se Ag Sc Se Se Ag Sc Se Se Ag Sc Se Se Ag Sc Se Se Ag Sc Se Se Ag Sc Se Se Ag Sc Se Se Ag Sc Se Se Ag Sc Se Se Ag Sc Se Se Ag Sc Se Se Ag Sc Se", "substrate_atoms": 60, "positions_from_the_learned_potential_A": [[-1.23, 3.72, 6.65], [-3.69, 1.97, 7.48], [-3.7, 7.1, 7.47], [-1.23, 1.13, 8.95], [-1.24, 6.14, 9.09], [-3.69, 3.94, 9.88], [-3.69, 7.97, 11.15], [-1.23, 2.16, 11.84], [-1.23, 5.24, 12.13], [-3.69, 2.85, 13.48], [-3.69, 5.93, 13.77], [-1.23, 0.17, 14.44], [-1.23, 4.22, 15.73], [-3.69, 1.89, 16.4], [-3.69, 6.89, 16.69], [-1.23, 1.19, 18.04], [-1.23, 6.2, 18.33], [-3.69, 3.87, 19.0], [-3.69, 7.91, 20.29], [-1.23, 2.16, 20.96], [-1.23, 5.24, 21.25], [-3.69, 2.85, 22.6], [-3.69, 5.93, 22.89], [-1.24, 0.15, 23.66], [-1.31, 4.08, 24.8], [-3.66, 1.91, 25.56], [-3.73, 6.97, 25.88], [-1.07, 0.9, 27.49], [-1.25, 6.02, 27.14], [-3.61, 4.1, 28.23], [-6.15, 3.72, 6.65], [-8.62, 1.97, 7.48], [-8.62, 7.1, 7.47], [-6.15, 1.13, 8.95], [-6.16, 6.14, 9.09], [-8.62, 3.94, 9.88], [-8.61, 7.97, 11.15], [-6.15, 2.16, 11.84], [-6.15, 5.24, 12.13], [-8.61, 2.85, 13.48], [-8.61, 5.93, 13.77], [-6.15, 0.17, 14.44], [-6.15, 4.22, 15.73], [-8.61, 1.89, 16.4], [-8.61, 6.89, 16.69], [-6.15, 1.19, 18.04], [-6.15, 6.2, 18.33], [-8.61, 3.87, 19.0], [-8.61, 7.91, 20.29], [-6.15, 2.16, 20.96], [-6.15, 5.24, 21.25], [-8.61, 2.85, 22.6], [-8.61, 5.93, 22.89], [-6.14, 0.16, 23.61], [-6.07, 4.15, 24.87], [-8.63, 1.83, 25.44], [-8.56, 6.92, 25.78], [-6.21, 1.1, 27.35], [-6.16, 6.11, 27.34], [-8.75, 3.99, 27.77], [-7.6, 7.28, 50.95], [-3.63, 7.28, 49.65], [-9.29, 5.26, 50.48], [-1.27, 7.28, 50.54], [-5.08, 5.26, 48.71], [-1.74, 5.27, 48.34], [-6.92, 7.28, 48.42], [-8.76, 5.26, 47.92], [-2.51, 7.3, 46.47], [-9.31, 7.28, 46.11], [-4.39, 5.26, 46.1], [-6.26, 7.27, 45.74], [-0.0, 1.23, 44.21], [-6.8, 5.26, 43.85], [-1.88, 7.29, 43.85], [-3.75, 5.25, 43.49], [-7.33, 7.3, 41.96], [-4.29, 7.28, 41.6], [-9.21, 5.26, 41.6], [-1.23, 7.27, 41.24], [-4.82, 1.23, 39.71], [-1.78, 5.26, 39.35], [-6.7, 7.29, 39.35], [-8.57, 5.25, 38.99], [-2.31, 7.3, 37.46], [-9.11, 7.28, 37.1], [-4.18, 5.26, 37.1], [-6.06, 7.27, 36.74], [-9.64, 1.23, 35.21], [-6.6, 5.26, 34.85], [-1.67, 7.29, 34.85], [-3.48, 5.29, 34.54], [-7.13, 7.37, 32.83], [-4.4, 7.22, 32.78], [-9.02, 5.3, 32.7], [-0.99, 7.31, 32.15], [-4.69, 1.37, 29.92], [-1.21, 6.58, 29.58], [-6.32, 7.0, 30.04], [-8.25, 5.27, 30.26], [-7.6, 3.23, 50.95], [-3.63, 3.23, 49.65], [-9.29, 1.22, 50.48], [-1.27, 3.24, 50.54], [-5.08, 1.21, 48.71], [-1.74, 1.23, 48.34], [-6.92, 3.24, 48.42], [-8.76, 1.21, 47.92], [-2.51, 3.25, 46.47], [-9.31, 3.24, 46.11], [-4.39, 1.22, 46.1], [-6.26, 3.23, 45.74], [-0.0, 5.27, 44.21], [-6.8, 1.22, 43.85], [-1.88, 3.24, 43.85], [-3.75, 1.21, 43.49], [-7.33, 3.25, 41.96], [-4.29, 3.24, 41.6], [-9.21, 1.22, 41.6], [-1.23, 3.23, 41.24], [-4.82, 5.27, 39.71], [-1.78, 1.22, 39.35], [-6.7, 3.24, 39.35], [-8.57, 1.21, 38.99], [-2.31, 3.25, 37.46], [-9.11, 3.24, 37.1], [-4.18, 1.22, 37.1], [-6.06, 3.23, 36.74], [-9.64, 5.27, 35.21], [-6.6, 1.22, 34.85], [-1.67, 3.24, 34.85], [-3.55, 1.21, 34.41], [-7.15, 3.21, 33.09], [-4.27, 3.32, 32.83], [-9.04, 1.24, 32.52], [-0.98, 3.27, 32.2], [-4.53, 5.2, 30.86], [-2.59, 1.25, 31.39], [-6.5, 3.29, 30.64], [-8.28, 1.4, 29.71]], "relaxed_positions_A": [[-1.23, 3.72, 6.65], [-3.69, 1.97, 7.48], [-3.7, 7.1, 7.47], [-1.23, 1.13, 8.95], [-1.24, 6.14, 9.09], [-3.69, 3.94, 9.88], [-3.69, 7.97, 11.15], [-1.23, 2.16, 11.84], [-1.23, 5.24, 12.13], [-3.69, 2.85, 13.48], [-3.69, 5.93, 13.77], [-1.23, 0.17, 14.44], [-1.23, 4.22, 15.73], [-3.69, 1.89, 16.4], [-3.69, 6.89, 16.69], [-1.23, 1.19, 18.04], [-1.23, 6.2, 18.33], [-3.69, 3.87, 19.0], [-3.69, 7.91, 20.29], [-1.23, 2.16, 20.96], [-1.23, 5.24, 21.25], [-3.69, 2.85, 22.6], [-3.69, 5.93, 22.89], [-1.23, 0.16, 23.6], [-1.31, 4.1, 24.79], [-3.66, 1.91, 25.6], [-3.74, 6.96, 25.82], [-1.15, 0.92, 27.4], [-1.26, 6.02, 27.14], [-3.61, 4.12, 28.21], [-6.15, 3.72, 6.65], [-8.62, 1.97, 7.48], [-8.62, 7.1, 7.47], [-6.15, 1.13, 8.95], [-6.16, 6.14, 9.09], [-8.62, 3.94, 9.88], [-8.61, 7.97, 11.15], [-6.15, 2.16, 11.84], [-6.15, 5.24, 12.13], [-8.61, 2.85, 13.48], [-8.61, 5.93, 13.77], [-6.15, 0.17, 14.44], [-6.15, 4.22, 15.73], [-8.61, 1.89, 16.4], [-8.61, 6.89, 16.69], [-6.15, 1.19, 18.04], [-6.15, 6.2, 18.33], [-8.61, 3.87, 19.0], [-8.61, 7.91, 20.29], [-6.15, 2.16, 20.96], [-6.15, 5.24, 21.25], [-8.61, 2.85, 22.6], [-8.61, 5.93, 22.89], [-6.17, 0.17, 23.54], [-6.09, 4.16, 24.86], [-8.63, 1.81, 25.46], [-8.58, 6.91, 25.77], [-6.18, 1.11, 27.31], [-6.17, 6.1, 27.4], [-8.76, 3.96, 27.77], [-7.57, 7.28, 50.96], [-3.6, 7.27, 49.66], [-9.26, 5.26, 50.49], [-1.24, 7.28, 50.55], [-5.06, 5.25, 48.72], [-1.71, 5.27, 48.35], [-6.89, 7.28, 48.44], [-8.73, 5.26, 47.93], [-2.49, 7.29, 46.48], [-9.29, 7.28, 46.12], [-4.36, 5.26, 46.11], [-6.23, 7.27, 45.75], [0.03, 1.23, 44.23], [-6.77, 5.26, 43.87], [-1.85, 7.28, 43.86], [-3.72, 5.25, 43.5], [-7.31, 7.29, 41.98], [-4.26, 7.28, 41.62], [-9.18, 5.26, 41.61], [-1.21, 7.27, 41.25], [-4.79, 1.23, 39.73], [-1.75, 5.26, 39.37], [-6.67, 7.28, 39.36], [-8.54, 5.25, 39.0], [-2.28, 7.29, 37.48], [-9.08, 7.28, 37.12], [-4.15, 5.26, 37.11], [-6.03, 7.27, 36.75], [-9.61, 1.23, 35.22], [-6.57, 5.26, 34.86], [-1.64, 7.28, 34.86], [-3.47, 5.29, 34.55], [-7.11, 7.37, 32.9], [-4.36, 7.26, 32.71], [-8.97, 5.33, 32.69], [-0.99, 7.3, 32.18], [-4.7, 1.38, 29.96], [-1.15, 6.58, 29.59], [-6.35, 7.03, 30.02], [-8.28, 5.26, 30.26], [-7.57, 3.23, 50.96], [-3.6, 3.23, 49.66], [-9.26, 1.21, 50.49], [-1.24, 3.23, 50.55], [-5.06, 1.21, 48.72], [-1.71, 1.22, 48.35], [-6.89, 3.23, 48.44], [-8.73, 1.21, 47.93], [-2.49, 3.25, 46.48], [-9.29, 3.24, 46.12], [-4.36, 1.22, 46.11], [-6.23, 3.22, 45.75], [0.03, 5.27, 44.23], [-6.77, 1.21, 43.87], [-1.85, 3.24, 43.86], [-3.72, 1.2, 43.5], [-7.31, 3.25, 41.98], [-4.26, 3.24, 41.62], [-9.18, 1.22, 41.61], [-1.21, 3.22, 41.25], [-4.79, 5.27, 39.73], [-1.75, 1.21, 39.37], [-6.67, 3.24, 39.36], [-8.54, 1.2, 39.0], [-2.28, 3.25, 37.48], [-9.08, 3.24, 37.12], [-4.15, 1.22, 37.11], [-6.03, 3.22, 36.75], [-9.61, 5.27, 35.22], [-6.57, 1.21, 34.86], [-1.64, 3.24, 34.86], [-3.53, 1.21, 34.45], [-7.14, 3.22, 33.12], [-4.18, 3.29, 32.76], [-9.01, 1.24, 32.5], [-0.97, 3.26, 32.24], [-4.54, 5.2, 30.88], [-2.55, 1.25, 31.34], [-6.48, 3.32, 30.65], [-8.24, 1.38, 29.78]], "largest_force_eV_per_A": 0.029}, "notes_on_the_results": {"known_limit": "The crystals have begun to react or mix, which the values include, where atoms have lost at least half of their shortest bonds to their own crystal and are bonded to the other: 1 Ag of AgScSe₂ (from Se to Ge).", "warnings": ["In r²SCAN's narrower gaps the two crystals' bands overlap, so charge that passes between them may make the offsets too small.", "The interface has rearranged, moving an atom of Ag in AgScSe₂ by 1.6 Å. The work includes that, and another search could end elsewhere."]}, "run_times": ["structure search with the learned potential PET-MAD and D3 (140 atoms): 251 s on 16 vCPUs (AMD EPYC).", "r²SCAN+rVV10 potentials and edges of a bulk crystal in our DFT code, 2 runs (4 to 12 atoms): 3 to 16 s each on 16 vCPUs (AMD EPYC).", "HSE06 band edges of a bulk crystal in our DFT code, 2 runs (4 to 12 atoms): 9 to 14 s each on 16 vCPUs (AMD EPYC).", "r²SCAN+rVV10 relaxation of a slab in our DFT code, 3 runs (60 to 140 atoms): 54 to 547 s each on 16 vCPUs (AMD EPYC, Intel Xeon).", "r²SCAN+rVV10 single point of a slab in our DFT code, 3 runs (60 to 140 atoms): 42 to 755 s each on 16 vCPUs (AMD EPYC, Intel Xeon)."]}